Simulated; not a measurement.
{"reaction": "Hf(N(CH3)2)4 + Zn(C2H5)2 → Hf(N(CH3)2)3(C2H5) + Zn(N(CH3)2)(C2H5)", "what": "Exchange of ligands in the gas: N(CH3)2 on Hf changes places with C2H5 on the Zn of Zn(C2H5)2.", "about": "One reaction of two uncharged molecules in the gas. The first is a precursor for atomic layer or chemical vapour deposition, a fragment of one or the product of its earlier exchanges, and the other a co-reactant, etchant, by-product or radical that it may meet. Such reactions run where doses overlap, and are only analogues of those on a surface. The reaction was listed by rule, so the same pair may react faster in another way, and its molecules may never have been made. Each is taken as a monomer, though some, such as BH3 and many of Al's, dimerise. Formulas show which atoms are joined, and no multiple bonds.", "method": {"program": "PySCF 2.15.1, in Gaussian basis sets with density fitting. Elements beyond Kr have scalar-relativistic core potentials, and lighter ones no relativity.", "search": "The learned potential OrbMol-v2 searched each molecule's shapes, conformers and spins. It sought the path from random guesses with the bonds half made, and by drawing the free molecules together, and followed each saddle down on both sides. Isomers of one complex are taken to interconvert freely.", "structures": "The lowest few forms of each molecule and the lowest path's saddles were relaxed in ωB97X-D3(BJ), in def2-TZVP with def2-SVP on C and H. So were that path's intermediates, and the reactants' complex and the deepest one where the potential binds them by over 34 kJ/mol, in one whole spin. That functional also gave the harmonic vibrations (by finite differences), the dipoles, the Mayer bond orders and the Hirshfeld charges, whose free atoms are spherical, spin-restricted Hartree–Fock ones.", "energies": "Single points on those structures in def2-TZVPD, with no counterpoise correction. ωB97M-V is the main method, and each molecule has the spin that is lowest in it. Open shells are unrestricted, and so is a singlet saddle, pair's complex or molecule with a partly filled d shell, where ωB97X-D3(BJ) finds that lower. Those states were tested for stability only in that functional, from which the others start. The d⁰ molecules of Cr, Ru and Os were tested too, unless a doubt says otherwise, but are taken as open shells only where all four functionals prefer that by 8 kJ/mol or more, since exact exchange favours it. Other singlet molecules are restricted and untested. r²SCAN has no exact exchange, and usually puts barriers too low. Spin–orbit coupling is left out, but for the levels of free O, OH and halogen atoms, which are from separate first-order PBE0 runs in our DFT code.", "thermal_terms": "Ideal gases at 1 bar, of rigid rotors with unscaled harmonic vibrations, each in one conformer. The entropy of modes under about 100 cm⁻¹ is damped by Grimme's formula. All the methods share these terms.", "rates": "Transition-state theory from the free reactants over each saddle, with Eckart's tunnelling. That is in series with their meeting, as hard spheres 5 Å across, and with the products' parting, by detailed balance with such a meeting (or for a single product, with its falling apart at kT/h). They're forward rates, in the limit of high pressure, with any complex in a steady state. An error of 10 kJ/mol changes one eightfold at 300 °C. The shared entropies' error can be tenfold too, and isn't in the spread."}, "known_errors": ["Against measurements on small molecules, ωB97M-V missed three of our five marks. Its reaction enthalpies are off by 7 kJ/mol on average (8%) in 27 cases with no transition metal, which passed, and by 20 (24%) in 14 with one, which missed. Its 16 rates of abstraction are off threefold on average, which passed. Its 12 other rates are off twentyfold, and their changes between like cases by 106%, which missed. The worst are its only two of transition metals: Ti(NMe2)4 with NH3 is ten million times too slow, for no known reason, and Fe(CO)4 with H2, which changes spin, 20,000 times too fast. Its 20 activation energies are off by 7 kJ/mol (42%), which missed. In that order CCSD(T), which lacks that Ti case, is off by 6%, 16%, elevenfold, eightfold and 21%. Four more cases have no calculated rate. Nearly all the rates are of silanes and germanes, and none is of Mo, W, Ru, Rh or Ir, nor of an exchange between centres, a silylation, an addition to an oxo or a transfer of O.", "In 47 random cases with a rate, most of them small, a separate search from other random starts gave one over ten times higher in 1 (2%), by 300,000 times, and over ten times lower in 2.", "DFT refines only the potential's lowest saddle for a stage, unless that fails. "], "molecules": {"Hf(N(CH3)2)4": {"spin": "singlet", "reacting_bonds": ["Hf–N 2.05 Å, order 1.04"], "charges_e": ["Hf +0.70"], "dipole_D": 0.01, "symmetry_number": 2}, "Zn(C2H5)2": {"spin": "singlet", "reacting_bonds": ["Zn–C 1.96 Å, order 0.97"], "charges_e": ["Zn +0.48"], "dipole_D": 0.13, "symmetry_number": 2}, "Hf(N(CH3)2)3(C2H5)": {"spin": "singlet", "reacting_bonds": ["Hf–C 2.26 Å, order 0.99"], "charges_e": ["Hf +0.68"], "dipole_D": 1.31, "symmetry_number": 1}, "Zn(N(CH3)2)(C2H5)": {"spin": "singlet", "reacting_bonds": ["Zn–N 1.82 Å, order 0.98"], "charges_e": ["Zn +0.50"], "dipole_D": 0.35, "symmetry_number": 1}}, "reaction_enthalpy_at_298_K_kJ_mol": {"ωB97M-V": 70.5, "PW6B95-D3(BJ)": 69.4, "PBE0-D3(BJ)": 70.7, "r²SCAN-D4": 68.7, "range": "2.0 kJ/mol, 3% of their mean size", "signs": "agree"}, "of_which_zero_point_kJ_mol": 0.6, "reaction_entropy_at_298_K_J_mol_K": 12.0, "ωB97M-V_reaction_free_energy_at_1_bar_kJ_mol": {"100 °C": 65.6, "200 °C": 63.9, "300 °C": 62.0, "400 °C": 60.1}, "paths": [{"whole_spin": "singlet", "tries": 100, "path": "The lowest found. A lower one may exist.", "stages": [{"no_barrier": "On the potential the free products can fall together into the reactants' complex with no barrier. ωB97X-D3(BJ) single points at 22 places on that approach, from +8 to -140 kJ/mol over those molecules in their lowest spins, show none over 4 kJ/mol, though one between two of them wouldn't show, and that functional and basis tend to bind more than ωB97M-V does."}], "lowest_complexes_found": [{"what": "the reactants' complex", "enthalpy_over_the_free_reactants_at_298_K_kJ_mol": {"ωB97M-V": -45.0, "PW6B95-D3(BJ)": -45.2, "PBE0-D3(BJ)": -37.2, "r²SCAN-D4": -41.1, "range": "8.0 kJ/mol, 19% of their mean size", "signs": "agree"}, "entropy_at_298_K_J_mol_K": -210.2, "parting": ["Hf–N 2.09 Å, order 0.87", "Zn–C 2.02 Å, order 0.92"], "forming": ["Hf–C 3.12 Å, order 0.15", "Zn–N 2.37 Å, order 0.16"], "charge_on_the_first_reactants_atoms_e": 0.13}]}], "rates": {"no_saddle": "The methods enter only by the reaction's free energy, so their agreement says nothing of the rate's error.", "°C": [100, 200, 300, 400], "log10_rate_constant_cm3_per_molecule_and_s": {"ωB97M-V": [-18.8, -16.7, -15.2, -14.2], "PW6B95-D3(BJ)": [-18.7, -16.5, -15.1, -14.1], "PBE0-D3(BJ)": [-18.9, -16.7, -15.2, -14.2], "r²SCAN-D4": [-18.6, -16.5, -15.1, -14.1], "range": [0.3, 0.2, 0.1, 0.1]}, "ωB97M-V_log10_chance_per_collision": [-9.2, -7.1, -5.7, -4.7], "ωB97M-V_limited_at_300_°C_by": "the products' parting, so this is only a ceiling, and the need to line up can make the real rate far lower"}, "run_times": ["search over shapes, conformers and spins, with the learned potential OrbMol-v2, 2 runs (35 to 37 atoms): 169 to 199 s each on 16 vCPUs (AMD EPYC).", "ωB97X-D3(BJ) relaxations and vibrations, and single points in four functionals, in PySCF, 2 runs (35 to 37 atoms): 3,617 to 4,979 s each on 16 vCPUs (AMD EPYC, Intel Xeon).", "search over shapes, conformers and spins, with the learned potential OrbMol-v2, 2 runs (15 to 17 atoms): 30 to 48 s each on 4 vCPUs (AMD EPYC).", "ωB97X-D3(BJ) relaxations and vibrations, and single points in four functionals, in PySCF, 2 runs (15 to 17 atoms): 303 to 546 s each on 8 vCPUs (AMD EPYC).", "search for a reaction's path, with the learned potential OrbMol-v2 (52 atoms): 3,794 s on 16 vCPUs (AMD EPYC).", "ωB97X-D3(BJ) single points along a path, in PySCF (52 atoms): 2,520 s on 32 vCPUs (AMD EPYC).", "ωB97X-D3(BJ) relaxation of a complex, its vibrations, and single points in four functionals, in PySCF (52 atoms): 22,818 s on 32 vCPUs (AMD EPYC)."]}